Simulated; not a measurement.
{"material": "F-43m AlP(110) on I-42d AgGaS₂(101)", "family": "junctions of semiconductors and insulators", "design": {"substrate": "AgGaS2", "film": "AlP", "fit": 1}, "method": "One abrupt interface between two stoichiometric slabs in vacuum, at 0 K, with the film strained to the substrate. Indices are on the axes of each space group's standard setting. Each crystal was relaxed beforehand in r²SCAN+rVV10 in VASP. The learned potential PET-MAD ranked its faces and endings, and with D3 chose the arrangement, and but for magnetic metals and some other magnets set the film's thinning and inner displacements and each slab's far face, which DFT holds as they are. r²SCAN+rVV10 in our DFT code (PAW, 480 eV, dipole correction) relaxed up to 6 Å on each side of the interface, and the same atoms of each slab alone, for up to three pairs of endings. The values are those of the pair with the highest work of separation less the cost of its two cuts, which is the potential's less what the bare slabs gain in DFT. Band edges are those of the unstrained bulk crystals in HSE06, plus any spin–orbit shift from r²SCAN in VASP, lined up by the atoms' potentials in each slab's middle, and followed to the interface along any field there.", "check_against_measurements": {"summary": "The valence offsets were compared with published measurements on 103 pairs, whatever face was measured, and the conduction offsets on 40, many of them derived from measured gaps. They were 0.91 and 0.93 eV off (root mean square). Half of the valence offsets were within 0.38 eV, but 19 missed by over 1 eV, and the worst by 3.9 eV. Sorted afterwards, those with a face that is said to be made neutral by a partly filled plane, or with a warning of a field, did no better than predicting no change, and those with a gap of over 6 eV were about 1.2 eV off. The work and the dipole are unchecked. About a fifth of the library was added after this comparison: most of its magnets, ordered alloys and semimetals, every crystal of over 24 atoms, and those with Pr, Nd or a noble gas.", "properties": {"valence offset": {"bar": "missed, with a mean error in a change of 0.92 eV, against a bar of 0.35 and 1.76 for predicting no change", "least_change_taken_as_resolved": "0.95 eV"}, "conduction offset": {"bar": "missed, with a mean error in a change of 0.70 eV, against a bar of 0.35 and 1.42 for predicting no change", "least_change_taken_as_resolved": "0.95 eV"}}}, "known_limit": "Our DFT code often warns that a k-mesh, which is shifted off Γ, lacks the crystal's symmetry. For 107 bulk crystals with that warning, the HSE06 gaps were within 0.1 eV of VASP's. Its effect on the slabs is untested.", "warnings": ["Nothing tests how far the two crystals would react in time, or whether this interface could be grown. Other faces, endings or oxygen contents can give very different values."], "substrate": {"formula": "AgGaS2", "space_group": "I-42d", "lattice_lengths_A": [5.735, 5.735, 10.313], "face": "(101)", "cells_in_the_ending": 1, "outer_planes_before_relaxing": "S, Ga at 0.4 Å, S at 1.1 Å, Ga at 1.7 Å", "on_the_relaxed_bare_face": "each element's outermost atom lies at a depth of 0.0 Å for S, 1.0 Å for Ga and 2.8 Å for Ag", "hse06_gap_eV": 2.27, "r2scan_rvv10_gap_without_spin_orbit_coupling_eV": 1.56, "spin_orbit_coupling_included": true, "bare_ionisation_energy_eV": 6.58, "bare_electron_affinity_eV": 4.31}, "film": {"formula": "AlP", "space_group": "F-43m", "lattice_lengths_A": [5.464, 5.464, 5.464], "face": "(110)", "cells_in_the_ending": 1, "outer_planes_before_relaxing": "AlP, AlP at 1.9 Å", "on_the_relaxed_bare_face": "each element's outermost atom lies at a depth of 0.0 Å for P and 0.6 Å for Al", "note": "The lattice lengths are the unstrained crystal's, and the bare levels the strained film's.", "hse06_gap_eV": 2.27, "r2scan_rvv10_gap_without_spin_orbit_coupling_eV": 1.86, "spin_orbit_coupling_included": false, "bare_ionisation_energy_eV": 6.48, "bare_electron_affinity_eV": 4.22}, "fit": "3 cells of AlP(110) on 2 of AgGaS₂(101), with [001] along [010], in 67.7 Å² and 140 atoms; the film is strained by +5.0% and +1.8% in the plane and −1.8% along its normal", "values": {"valence_offset_eV": -0.15, "conduction_offset_eV": -0.15, "work_of_separation_J_per_m2": 0.89, "shortest_distance_across_A": 2.15, "interface_dipole_eV": -0.25, "alignment": "between types I and II, as the two valence edges are nearly level"}, "standard_errors": {"work_of_separation_J_per_m2": 0.02, "valence_offset_eV": 0.14, "conduction_offset_eV": 0.14, "interface_dipole_eV": 0.32, "shortest_distance_across_A": 0.09}, "definitions": {"valence_offset_eV": "The film's valence edge less the substrate's.", "conduction_offset_eV": "The film's conduction edge less the substrate's.", "work_of_separation_J_per_m2": "The energy to part the interface into two relaxed slabs, with the film still strained.", "shortest_distance_across_A": "The shortest distance between an atom of the substrate and one of the film.", "interface_dipole_eV": "How far joining raises the film's levels against the substrate's, from where a common vacuum level puts them.", "standard_errors": "Rough allowances for tied endings, a field in a slab, charge in r²SCAN's bands or a semimetal's gap on the k-mesh. They aren't statistical, and leave out the method's own error."}, "search": ["the learned potential PET-MAD, with D3's dispersion, relaxed 32 placings of 2 pairs of endings, and has a work of separation of 0.86 J/m² for this one", "AgGaS₂ ends, before relaxing and in one cell of its face, in S, Ga at 0.4 Å, S at 1.1 Å, Ga at 1.7 Å", "AlP ends, before relaxing and in one cell of its face, in AlP, AlP at 1.9 Å"], "other_endings": ["in the same DFT with AgGaS₂ ending in Ag, S at 0.6 Å, Ag at 1.3 Å, S at 2.1 Å, which ranks 0.04 J/m² behind: valence offset +0.13 eV, conduction offset +0.12 eV, dipole +0.39 eV and work of separation 0.85 J/m², with a bare ionisation energy of 6.22 eV for AgGaS₂ and Al–S nearest across (its joined cell's furthest atom, of Ag, moved 1.18 Å)", "another pair of endings ties with the first, in this ranking or in the potential's alone, so its values could have come first"], "bonding": "shortest distance across 2.15 Å (P–S, the film's atom first); contacts within 1.17 times their covalent radii and 0.7 Å of both atoms' shortest: P–S 1.5 per nm² at 2.15 Å, Al–S 3.0 per nm² at 2.30–2.41 Å, P–Ga 1.5 per nm² at 2.33 Å, Al–Ga 1.5 per nm² at 2.52 Å", "structure": {"cell_A": [[5.735, 0.0, 0.0], [0.0, 11.8, 0.0], [0.0, 0.0, 56.0]], "symbols": "Ag S Ag S Ga S Ga S Ag S Ag S Ga S Ga S Ag S Ag S Ga S Ga S Ag S Ag S Ga S Ga S Ag S Ag S Ga S Ga S Ag S Ag S Ga S Ga S Ag S Ag S Ga S Ga S Ag S Ag S Ga S Ga S Ag S Ag S Ga S Ga S Ag S Ag S Ga S Ga S Al P Al P Al P Al P Al P Al P Al P Al P Al P Al P Al P Al P Al P Al P Al P Al P Al P Al P Al P Al P Al P Al P Al P Al P Al P Al P Al P Al P Al P Al P", "substrate_atoms": 80, "positions_from_the_learned_potential_A": [[2.69, 4.28, 7.11], [0.87, 5.69, 6.65], [5.45, 1.11, 7.89], [4.42, 3.37, 8.42], [0.08, 5.21, 8.68], [1.68, 1.09, 9.41], [2.86, 2.94, 10.06], [1.43, 4.65, 10.48], [0.02, 0.66, 11.28], [4.08, 2.48, 11.93], [5.73, 4.3, 12.55], [1.43, 0.33, 13.37], [2.87, 2.05, 13.81], [1.65, 3.87, 14.43], [2.87, 5.69, 15.06], [4.3, 1.51, 15.5], [5.73, 3.44, 16.31], [4.08, 5.26, 16.94], [2.87, 1.19, 17.57], [1.43, 3.12, 18.38], [2.87, 4.83, 18.82], [4.52, 0.76, 19.45], [5.73, 2.58, 20.07], [4.3, 4.3, 20.51], [2.87, 0.33, 21.33], [1.22, 2.15, 21.95], [2.87, 3.97, 22.58], [4.3, 0.0, 23.39], [5.73, 1.72, 23.83], [4.52, 3.54, 24.46], [5.73, 5.37, 25.08], [1.43, 1.19, 25.51], [2.78, 3.17, 26.27], [1.22, 5.05, 27.02], [5.55, 1.01, 27.5], [4.22, 2.94, 28.36], [0.03, 4.47, 28.86], [1.73, 0.65, 29.14], [3.19, 2.0, 30.27], [1.6, 4.02, 30.52], [5.55, 10.18, 7.11], [3.74, 11.59, 6.65], [2.59, 7.01, 7.89], [1.55, 9.27, 8.42], [2.95, 11.11, 8.68], [4.55, 6.99, 9.41], [5.73, 8.84, 10.06], [4.29, 10.55, 10.48], [2.89, 6.56, 11.28], [1.22, 8.38, 11.93], [2.87, 10.2, 12.55], [4.3, 6.23, 13.37], [5.73, 7.95, 13.81], [4.52, 9.77, 14.43], [5.73, 11.59, 15.06], [1.43, 7.41, 15.5], [2.87, 9.34, 16.31], [1.22, 11.16, 16.94], [5.73, 7.09, 17.57], [4.3, 9.02, 18.38], [5.73, 10.73, 18.82], [1.65, 6.66, 19.45], [2.87, 8.48, 20.07], [1.43, 10.2, 20.51], [5.73, 6.23, 21.33], [4.08, 8.05, 21.95], [5.73, 9.87, 22.58], [1.43, 5.9, 23.39], [2.87, 7.62, 23.83], [1.65, 9.44, 24.46], [2.87, 11.27, 25.08], [4.22, 7.0, 25.58], [5.65, 8.94, 26.2], [4.13, 10.82, 26.91], [2.97, 6.77, 27.85], [1.4, 8.72, 28.26], [2.74, 10.55, 28.7], [4.59, 6.27, 29.8], [0.11, 8.29, 30.04], [3.98, 9.61, 30.38], [2.31, 4.06, 48.77], [3.41, 2.09, 49.35], [4.77, 2.09, 47.41], [0.44, 4.06, 47.35], [1.91, 4.06, 45.43], [3.33, 2.09, 45.46], [4.76, 2.09, 43.56], [0.44, 4.06, 43.56], [1.89, 4.06, 41.66], [3.3, 2.09, 41.66], [4.76, 2.09, 39.77], [0.44, 4.06, 39.77], [1.89, 4.06, 37.87], [3.3, 2.09, 37.87], [4.76, 2.1, 36.0], [0.43, 4.07, 35.96], [1.92, 4.04, 34.11], [3.28, 2.09, 34.15], [4.71, 1.87, 32.26], [0.34, 3.96, 32.26], [2.31, 8.0, 48.77], [3.41, 6.03, 49.35], [4.77, 6.02, 47.41], [0.44, 7.99, 47.35], [1.91, 7.99, 45.43], [3.33, 6.03, 45.46], [4.76, 6.03, 43.56], [0.44, 7.99, 43.56], [1.89, 7.99, 41.66], [3.3, 6.03, 41.66], [4.76, 6.03, 39.77], [0.44, 7.99, 39.77], [1.89, 7.99, 37.87], [3.3, 6.03, 37.87], [4.76, 6.04, 35.95], [0.46, 7.99, 35.93], [2.01, 8.02, 34.09], [3.32, 6.0, 33.97], [4.9, 6.07, 32.17], [0.43, 8.07, 32.33], [2.31, 0.13, 48.77], [3.41, 9.96, 49.35], [4.77, 9.96, 47.41], [0.44, 0.12, 47.35], [1.91, 0.13, 45.43], [3.33, 9.96, 45.46], [4.76, 9.96, 43.56], [0.44, 0.13, 43.56], [1.89, 0.13, 41.66], [3.3, 9.96, 41.66], [4.76, 9.96, 39.77], [0.44, 0.13, 39.77], [1.89, 0.13, 37.87], [3.3, 9.96, 37.87], [4.77, 9.97, 36.0], [0.41, 0.14, 36.04], [1.82, 0.17, 34.14], [3.27, 10.03, 34.15], [4.88, 10.13, 32.44], [0.53, 0.15, 32.23]], "relaxed_positions_A": [[2.69, 4.28, 7.11], [0.87, 5.69, 6.65], [5.45, 1.11, 7.89], [4.42, 3.37, 8.42], [0.08, 5.21, 8.68], [1.68, 1.09, 9.41], [2.86, 2.94, 10.06], [1.43, 4.65, 10.48], [0.02, 0.66, 11.28], [4.08, 2.48, 11.93], [5.73, 4.3, 12.55], [1.43, 0.33, 13.37], [2.87, 2.05, 13.81], [1.65, 3.87, 14.43], [2.87, 5.69, 15.06], [4.3, 1.51, 15.5], [5.73, 3.44, 16.31], [4.08, 5.26, 16.94], [2.87, 1.19, 17.57], [1.43, 3.12, 18.38], [2.87, 4.83, 18.82], [4.52, 0.76, 19.45], [5.73, 2.58, 20.07], [4.3, 4.3, 20.51], [2.87, 0.33, 21.33], [1.22, 2.15, 21.95], [2.87, 3.97, 22.58], [4.3, 0.0, 23.39], [5.73, 1.72, 23.83], [4.52, 3.54, 24.46], [5.73, 5.37, 25.08], [1.42, 1.18, 25.51], [2.77, 3.15, 26.28], [1.22, 5.05, 27.01], [5.53, 1.02, 27.51], [4.22, 2.95, 28.37], [0.04, 4.47, 28.86], [1.73, 0.65, 29.13], [3.2, 1.99, 30.27], [1.61, 4.02, 30.53], [5.55, 10.18, 7.11], [3.74, 11.59, 6.65], [2.59, 7.01, 7.89], [1.55, 9.27, 8.42], [2.95, 11.11, 8.68], [4.55, 6.99, 9.41], [5.73, 8.84, 10.06], [4.29, 10.55, 10.48], [2.89, 6.56, 11.28], [1.22, 8.38, 11.93], [2.87, 10.2, 12.55], [4.3, 6.23, 13.37], [5.73, 7.95, 13.81], [4.52, 9.77, 14.43], [5.73, 11.59, 15.06], [1.43, 7.41, 15.5], [2.87, 9.34, 16.31], [1.22, 11.16, 16.94], [5.73, 7.09, 17.57], [4.3, 9.02, 18.38], [5.73, 10.73, 18.82], [1.65, 6.66, 19.45], [2.87, 8.48, 20.07], [1.43, 10.2, 20.51], [5.73, 6.23, 21.33], [4.08, 8.05, 21.95], [5.73, 9.87, 22.58], [1.43, 5.9, 23.39], [2.87, 7.62, 23.83], [1.65, 9.44, 24.46], [2.87, 11.27, 25.08], [4.22, 7.0, 25.57], [5.65, 8.93, 26.21], [4.13, 10.81, 26.91], [2.99, 6.77, 27.83], [1.41, 8.72, 28.26], [2.75, 10.55, 28.71], [4.6, 6.27, 29.8], [0.12, 8.28, 30.04], [3.98, 9.6, 30.39], [2.3, 4.07, 48.8], [3.41, 2.11, 49.38], [4.77, 2.1, 47.44], [0.44, 4.07, 47.37], [1.91, 4.07, 45.45], [3.33, 2.11, 45.48], [4.76, 2.1, 43.58], [0.44, 4.07, 43.58], [1.89, 4.07, 41.68], [3.3, 2.1, 41.68], [4.76, 2.1, 39.79], [0.44, 4.07, 39.79], [1.89, 4.07, 37.89], [3.3, 2.1, 37.89], [4.76, 2.1, 36.01], [0.43, 4.08, 35.98], [1.91, 4.04, 34.11], [3.28, 2.1, 34.16], [4.72, 1.88, 32.28], [0.34, 3.97, 32.27], [2.3, 8.01, 48.8], [3.41, 6.04, 49.38], [4.77, 6.04, 47.44], [0.44, 8.0, 47.37], [1.91, 8.01, 45.45], [3.33, 6.04, 45.48], [4.76, 6.04, 43.58], [0.44, 8.01, 43.58], [1.89, 8.01, 41.68], [3.3, 6.04, 41.68], [4.76, 6.04, 39.79], [0.44, 8.01, 39.79], [1.89, 8.01, 37.89], [3.3, 6.04, 37.89], [4.76, 6.04, 35.96], [0.46, 8.0, 35.96], [2.0, 8.03, 34.1], [3.32, 6.01, 33.98], [4.89, 6.07, 32.18], [0.42, 8.07, 32.34], [2.3, 0.14, 48.8], [3.41, 9.97, 49.38], [4.77, 9.97, 47.44], [0.44, 0.14, 47.37], [1.91, 0.14, 45.45], [3.33, 9.97, 45.48], [4.76, 9.97, 43.58], [0.44, 0.14, 43.58], [1.89, 0.14, 41.68], [3.3, 9.97, 41.68], [4.76, 9.97, 39.79], [0.44, 0.14, 39.79], [1.89, 0.14, 37.89], [3.3, 9.97, 37.89], [4.77, 9.98, 36.01], [0.42, 0.14, 36.06], [1.81, 0.17, 34.14], [3.27, 10.03, 34.16], [4.88, 10.13, 32.44], [0.53, 0.14, 32.21]], "largest_force_eV_per_A": 0.01}, "run_times": ["structure search with the learned potential PET-MAD and D3 (140 atoms): 290 s on 16 vCPUs (AMD EPYC).", "r²SCAN+rVV10 potentials and edges of a bulk crystal in our DFT code, 2 runs (2 to 8 atoms): 6 to 12 s each on 16 vCPUs (AMD EPYC).", "HSE06 band edges of a bulk crystal in our DFT code, 2 runs (2 to 8 atoms): 4 to 11 s each on 16 vCPUs (AMD EPYC).", "r²SCAN+rVV10 relaxation of a slab in our DFT code, 5 runs (60 to 140 atoms): 75 to 574 s each on 16 vCPUs (AMD EPYC, Intel Xeon).", "r²SCAN+rVV10 single point of a slab in our DFT code, 5 runs (60 to 140 atoms): 40 to 155 s each on 16 vCPUs (AMD EPYC, Intel Xeon)."]}